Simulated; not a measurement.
{"formula": "Ti3NbIn2", "space_group": "P-3m1", "property": "magnetic ground state among collinear orders", "method": {"name": "r²SCAN", "program": "dft", "known_error": "On metals with no moment on V to Ni or in an f shell in our tests, it told rightly whether a magnet has a net moment or is an antiferromagnet in 4 of 7, gave moments to 7 of 18 that have no magnetic order, and made weak magnets' moments several times too large. Its competing phases and elements may have used any of our builds. Put on one zero, their energies agreed within 0.13 meV per atom in nine of ten, but about one magnetic run in fifty ended in another state."}, "notes": ["The moments are spins alone, and a site's is that within a sphere whose radius is about 0.4 of its atom's shortest bond.", "A label such as Ti2 counts that element's sites, in the structure's order."], "values": {"magnetic_order": "antiferromagnetic", "kind_of_order_is_decided_in_this_method": false, "net_moment_μB_per_formula_unit": 0.0, "site_moments_μB": {"Ti2": [0.19, -0.19]}}, "structure": {"cell": {"a": 4.682, "c": 5.794}, "sites": [["Ti", "1a", 0, 0, 0], ["Ti", "2d", "1/3", "2/3", 0.3267], ["Nb", "1b", 0, 0, 0.5], ["In", "2d", "1/3", "2/3", 0.8075]], "relaxed_in": "r²SCAN", "starting_structure": "a guess, made by putting other elements into another crystal's structure, and relaxing or resizing it with learned potentials"}, "ground_state": {"method": "r²SCAN", "program": "dft", "energy_above_hull_meV_per_atom": 0}, "notes_on_the_results": {"notes": ["The magnetic order is undecided, since the lowest states are too close to rank with confidence. The values are for one of them. Spins are opposed in all of the Ti2–Ti2 pairs at 3.37 Å and in all at 4.65 Å. The spins form alternating (001) layers, 2.0 to 3.8 Å apart. Only some starts reach its moments, and DFT often gives such a metal moments that the real one lacks, so this one's may not be real.", "This is the lowest state found from ten collinear starts. With the full k-points, and relaxed only where that promised a gain, this state lies 0.3 meV per magnetic atom below the state without moments. Relaxing this order promised next to no gain, so its structure is the one to which the parallel start relaxed. The atoms that count as magnetic here are 2/3 of the Ti."]}}